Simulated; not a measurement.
{"material": "P6₃mc InN(10-10) on Pbca ZnAs(001)", "family": "junctions of semiconductors and insulators", "design": {"substrate": "ZnAs", "film": "InN", "fit": 1}, "method": "One abrupt interface between two stoichiometric slabs in vacuum, at 0 K, with the film strained to the substrate. Indices are on the axes of each space group's standard setting. Each crystal was relaxed beforehand in r²SCAN+rVV10 in VASP. The learned potential PET-MAD ranked its faces and endings, and with D3 chose the arrangement, and but for magnetic metals and some other magnets set the film's thinning and inner displacements and each slab's far face, which DFT holds as they are. r²SCAN+rVV10 in our DFT code (PAW, 480 eV, dipole correction) relaxed up to 6 Å on each side of the interface, and the same atoms of each slab alone, for up to three pairs of endings. The values are those of the pair with the highest work of separation less the cost of its two cuts, which is the potential's less what the bare slabs gain in DFT. Band edges are those of the unstrained bulk crystals in HSE06, plus any spin–orbit shift, lined up by the atoms' potentials in each slab's middle, and followed to the interface along any field there. The spin–orbit shifts of InN are HSE06's own, on that build. They're how far the whole zone's edges move, against the mean potential, when the coupling is turned on. The spin–orbit shifts of ZnAs are from r²SCAN in VASP.", "check_against_measurements": {"summary": "The valence offsets were compared with published measurements on 103 pairs, whatever face was measured, and the conduction offsets on 40, many of them derived from measured gaps. They were 0.91 and 0.93 eV off (root mean square). Half of the valence offsets were within 0.38 eV, but 19 missed by over 1 eV, and the worst by 3.9 eV. Sorted afterwards, those with a face that is said to be made neutral by a partly filled plane, or with a warning of a field, did no better than predicting no change, and those with a gap of over 6 eV were about 1.2 eV off. The work and the dipole are unchecked. About a fifth of the library was added after this comparison: most of its magnets, ordered alloys and semimetals, every crystal of over 24 atoms, and those with Pr, Nd or a noble gas.", "properties": {"valence offset": {"bar": "missed, with a mean error in a change of 0.92 eV, against a bar of 0.35 and 1.76 for predicting no change", "least_change_taken_as_resolved": "0.95 eV"}, "conduction offset": {"bar": "missed, with a mean error in a change of 0.70 eV, against a bar of 0.35 and 1.42 for predicting no change", "least_change_taken_as_resolved": "0.95 eV"}}}, "warnings": ["Nothing tests how far the two crystals would react in time, or whether this interface could be grown. Other faces, endings or oxygen contents can give very different values."], "caution": "Some of these results are doubtful; see the notes after them.", "substrate": {"formula": "ZnAs", "space_group": "Pbca", "lattice_lengths_A": [5.661, 7.215, 7.531], "face": "(001)", "cells_in_the_ending": 1, "outer_planes_before_relaxing": "Zn₂As₂, Zn₂As₂ at 1.9 Å", "on_the_relaxed_bare_face": "each element's outermost atom lies at a depth of 0.0 Å for As and 0.6 Å for Zn", "hse06_gap_eV": 0.91, "r2scan_rvv10_gap_without_spin_orbit_coupling_eV": 0.78, "spin_orbit_coupling_included": true, "bare_ionisation_energy_eV": 4.86, "bare_electron_affinity_eV": 3.95}, "film": {"formula": "InN", "space_group": "P6_3mc", "lattice_lengths_A": [3.54, 3.54, 5.723], "face": "(10-10)", "cells_in_the_ending": 1, "outer_planes_before_relaxing": "InN, InN at 1.0 Å", "on_the_relaxed_bare_face": "each element's outermost atom lies at a depth of 0.0 Å for N and 0.2 Å for In", "note": "The lattice lengths are the unstrained crystal's, and the bare levels the strained film's.", "hse06_gap_eV": 0.68, "r2scan_rvv10_gap_without_spin_orbit_coupling_eV": 0.04, "spin_orbit_coupling_included": true, "bare_ionisation_energy_eV": 5.85, "bare_electron_affinity_eV": 5.16}, "fit": "2 cells of InN(10-10) on 1 of ZnAs(001), with [0001] along [100], in 40.8 Å² and 112 atoms; the film is strained by +1.9% and −1.1% in the plane and −0.5% along its normal", "values": {"valence_offset_eV": -1.24, "conduction_offset_eV": -1.46, "work_of_separation_J_per_m2": 1.81, "shortest_distance_across_A": 1.95, "interface_dipole_eV": -0.25, "alignment": "a broken gap (type III), with the lower conduction edge in InN and the higher valence edge in ZnAs"}, "standard_errors": {"valence_offset_eV": 0.2, "conduction_offset_eV": 0.2, "interface_dipole_eV": 0.2}, "definitions": {"valence_offset_eV": "The film's valence edge less the substrate's.", "conduction_offset_eV": "The film's conduction edge less the substrate's.", "work_of_separation_J_per_m2": "The energy to part the interface into two relaxed slabs, with the film still strained.", "shortest_distance_across_A": "The shortest distance between an atom of the substrate and one of the film.", "interface_dipole_eV": "How far joining raises the film's levels against the substrate's, from where a common vacuum level puts them.", "standard_errors": "Rough allowances for tied endings, a field in a slab, charge in r²SCAN's bands or a semimetal's gap on the k-mesh. They aren't statistical, and leave out the method's own error."}, "search": ["the learned potential PET-MAD, with D3's dispersion, relaxed 32 placings, and has a work of separation of 1.77 J/m² for this one", "ZnAs ends, before relaxing and in one cell of its face, in Zn₂As₂, Zn₂As₂ at 1.9 Å", "InN ends, before relaxing and in one cell of its face, in InN, InN at 1.0 Å"], "other_endings": [], "bonding": "shortest distance across 1.95 Å (N–Zn, the film's atom first); contacts within 1.17 times their covalent radii and 0.7 Å of both atoms' shortest: N–Zn 4.9 per nm² at 1.95–1.97 Å, In–As 4.9 per nm² at 2.66–2.75 Å", "structure": {"cell_A": [[5.661, 0.0, 0.0], [0.0, 7.215, 0.0], [0.0, 0.0, 60.48]], "symbols": "Zn Zn As As As As Zn Zn Zn Zn As As As As Zn Zn Zn Zn As As As As Zn Zn Zn Zn As As As As Zn Zn Zn Zn As As As As Zn Zn Zn Zn As As As As Zn Zn In N In N In N In N In N In N In N In N In N In N In N In N In N In N In N In N In N In N In N In N In N In N In N In N In N In N In N In N In N In N In N In N", "substrate_atoms": 48, "positions_from_the_learned_potential_A": [[2.89, 6.19, 8.29], [5.59, 2.58, 8.29], [3.6, 4.0, 7.74], [4.89, 0.39, 7.74], [2.08, 3.06, 9.4], [0.74, 6.67, 9.4], [3.31, 1.01, 9.7], [5.17, 4.62, 9.7], [0.28, 0.87, 11.38], [2.55, 4.47, 11.38], [4.86, 3.09, 11.64], [3.63, 6.69, 11.64], [0.78, 4.14, 13.16], [2.05, 0.53, 13.16], [5.44, 6.38, 13.4], [3.05, 2.77, 13.4], [2.61, 6.38, 15.15], [0.22, 2.77, 15.15], [3.61, 4.14, 15.39], [4.88, 0.53, 15.39], [2.05, 3.07, 16.92], [0.78, 6.68, 16.92], [3.05, 0.84, 17.16], [5.44, 4.44, 17.16], [0.22, 0.84, 18.92], [2.61, 4.44, 18.92], [4.88, 3.07, 19.16], [3.61, 6.68, 19.16], [0.78, 4.14, 20.69], [2.05, 0.53, 20.69], [5.44, 6.38, 20.93], [3.05, 2.77, 20.93], [2.61, 6.38, 22.68], [0.22, 2.77, 22.68], [3.61, 4.14, 22.92], [4.88, 0.53, 22.92], [2.06, 3.11, 24.45], [0.77, 6.71, 24.46], [3.0, 0.87, 24.62], [5.48, 4.46, 24.65], [0.16, 0.81, 26.5], [2.74, 4.41, 26.46], [4.95, 3.11, 26.69], [3.53, 6.75, 26.67], [0.88, 4.33, 28.04], [1.97, 0.66, 28.16], [4.9, 6.15, 28.55], [3.52, 2.55, 28.64], [3.67, 6.62, 52.48], [1.65, 6.62, 52.74], [1.01, 4.82, 51.84], [4.52, 4.82, 51.77], [3.81, 1.21, 49.66], [1.65, 1.21, 49.72], [1.01, 6.62, 48.73], [4.5, 6.62, 48.73], [3.83, 6.62, 46.67], [1.66, 6.62, 46.66], [0.99, 4.82, 45.67], [4.49, 4.82, 45.67], [3.83, 1.21, 43.62], [1.66, 1.21, 43.61], [0.99, 6.62, 42.62], [4.49, 6.63, 42.62], [3.83, 6.62, 40.57], [1.66, 6.62, 40.56], [0.99, 4.82, 39.57], [4.49, 4.82, 39.57], [3.83, 1.21, 37.52], [1.66, 1.21, 37.51], [0.99, 6.62, 36.51], [4.49, 6.63, 36.52], [3.83, 6.61, 34.47], [1.66, 6.63, 34.46], [1.0, 4.83, 33.49], [4.49, 4.8, 33.45], [3.84, 1.15, 31.41], [1.66, 1.32, 31.46], [1.14, 6.68, 30.52], [4.61, 6.57, 30.42], [3.67, 3.01, 52.48], [1.65, 3.01, 52.74], [1.01, 1.21, 51.84], [4.52, 1.21, 51.77], [3.81, 4.82, 49.66], [1.65, 4.82, 49.72], [1.01, 3.01, 48.73], [4.5, 3.02, 48.73], [3.83, 3.02, 46.67], [1.66, 3.02, 46.66], [0.99, 1.21, 45.67], [4.49, 1.21, 45.67], [3.83, 4.82, 43.62], [1.66, 4.82, 43.61], [0.99, 3.02, 42.62], [4.49, 3.02, 42.62], [3.83, 3.02, 40.57], [1.66, 3.02, 40.56], [0.99, 1.21, 39.57], [4.49, 1.21, 39.57], [3.83, 4.82, 37.52], [1.66, 4.82, 37.51], [0.99, 3.02, 36.51], [4.49, 3.02, 36.52], [3.83, 3.01, 34.47], [1.66, 3.03, 34.47], [0.99, 1.24, 33.51], [4.48, 1.2, 33.47], [3.85, 4.77, 31.39], [1.69, 4.83, 31.44], [0.9, 3.06, 30.4], [4.37, 2.94, 30.35]], "relaxed_positions_A": [[2.89, 6.19, 8.29], [5.59, 2.58, 8.29], [3.6, 4.0, 7.74], [4.89, 0.39, 7.74], [2.08, 3.06, 9.4], [0.74, 6.67, 9.4], [3.31, 1.01, 9.7], [5.17, 4.62, 9.7], [0.28, 0.87, 11.38], [2.55, 4.47, 11.38], [4.86, 3.09, 11.64], [3.63, 6.69, 11.64], [0.78, 4.14, 13.16], [2.05, 0.53, 13.16], [5.44, 6.38, 13.4], [3.05, 2.77, 13.4], [2.61, 6.38, 15.15], [0.22, 2.77, 15.15], [3.61, 4.14, 15.39], [4.88, 0.53, 15.39], [2.05, 3.07, 16.92], [0.78, 6.68, 16.92], [3.05, 0.84, 17.16], [5.44, 4.44, 17.16], [0.22, 0.84, 18.92], [2.61, 4.44, 18.92], [4.88, 3.07, 19.16], [3.61, 6.68, 19.16], [0.78, 4.14, 20.69], [2.05, 0.53, 20.69], [5.44, 6.38, 20.93], [3.05, 2.77, 20.93], [2.61, 6.38, 22.68], [0.22, 2.77, 22.68], [3.61, 4.14, 22.92], [4.88, 0.53, 22.92], [2.06, 3.1, 24.46], [0.76, 6.7, 24.47], [3.0, 0.86, 24.62], [5.48, 4.45, 24.65], [0.15, 0.77, 26.53], [2.75, 4.37, 26.48], [4.96, 3.09, 26.67], [3.51, 6.73, 26.65], [0.88, 4.32, 28.05], [1.98, 0.65, 28.17], [4.89, 6.16, 28.54], [3.52, 2.58, 28.64], [3.66, 6.62, 52.49], [1.64, 6.62, 52.75], [1.01, 4.81, 51.85], [4.51, 4.82, 51.78], [3.81, 1.21, 49.67], [1.65, 1.21, 49.73], [1.01, 6.62, 48.74], [4.5, 6.62, 48.74], [3.82, 6.62, 46.68], [1.65, 6.62, 46.67], [0.99, 4.82, 45.68], [4.48, 4.82, 45.68], [3.82, 1.21, 43.63], [1.65, 1.21, 43.62], [0.99, 6.62, 42.63], [4.48, 6.62, 42.63], [3.82, 6.62, 40.58], [1.65, 6.62, 40.57], [0.99, 4.82, 39.57], [4.48, 4.82, 39.58], [3.82, 1.21, 37.53], [1.65, 1.21, 37.52], [0.99, 6.62, 36.52], [4.48, 6.62, 36.53], [3.83, 6.6, 34.47], [1.66, 6.64, 34.47], [1.0, 4.83, 33.49], [4.5, 4.8, 33.46], [3.84, 1.14, 31.4], [1.66, 1.32, 31.48], [1.15, 6.68, 30.51], [4.62, 6.56, 30.43], [3.66, 3.01, 52.49], [1.64, 3.01, 52.75], [1.01, 1.21, 51.85], [4.51, 1.21, 51.78], [3.81, 4.82, 49.67], [1.65, 4.82, 49.73], [1.01, 3.01, 48.74], [4.5, 3.01, 48.74], [3.82, 3.01, 46.68], [1.65, 3.02, 46.67], [0.99, 1.21, 45.68], [4.48, 1.21, 45.68], [3.82, 4.82, 43.63], [1.65, 4.82, 43.62], [0.99, 3.01, 42.63], [4.48, 3.02, 42.63], [3.82, 3.01, 40.58], [1.65, 3.02, 40.57], [0.99, 1.21, 39.57], [4.48, 1.21, 39.58], [3.82, 4.82, 37.53], [1.65, 4.82, 37.52], [0.99, 3.01, 36.52], [4.48, 3.02, 36.53], [3.82, 3.0, 34.46], [1.66, 3.04, 34.49], [0.99, 1.24, 33.51], [4.48, 1.19, 33.47], [3.85, 4.77, 31.39], [1.69, 4.83, 31.45], [0.91, 3.06, 30.39], [4.39, 2.93, 30.37]], "largest_force_eV_per_A": 0.058}, "notes_on_the_results": {"warnings": ["r²SCAN all but closes InN's gap, so its edges are less sure.", "In r²SCAN's narrower gaps the two crystals' bands overlap, so charge that passes between them may make the offsets too small.", "The comparison with measurements had no search of the whole zone, and took every spin–orbit shift from r²SCAN, so it doesn't test how the edges of ZnAs and InN are found here."]}, "run_times": ["structure search with the learned potential PET-MAD and D3 (112 atoms): 243 s on 16 vCPUs (AMD EPYC).", "r²SCAN+rVV10 potentials and edges of a bulk crystal in our DFT code, 2 runs (4 to 16 atoms): 4 to 7 s each on 16 vCPUs (AMD EPYC).", "HSE06 band edges of a bulk crystal in our DFT code, 2 runs (4 to 16 atoms): 6 to 13 s each on 16 vCPUs (AMD EPYC).", "r²SCAN+rVV10 relaxation of a slab in our DFT code, 3 runs (48 to 112 atoms): 55 to 234 s each on 16 vCPUs (Intel Xeon).", "r²SCAN+rVV10 single point of a slab in our DFT code, 3 runs (48 to 112 atoms): 44 to 200 s each on 16 vCPUs (Intel Xeon).", "HSE06 band edges of ZnAs, at listed points and over the zone, in our DFT code (16 atoms): 15 s on 16 vCPUs (AMD EPYC).", "HSE06 band edges of InN, at listed points and over the zone, in our DFT code (4 atoms): 10 s on 16 vCPUs (AMD EPYC).", "HSE06 band edges of InN over the zone, without and with spin–orbit coupling, each started from r²SCAN, in our DFT code (4 atoms): 100 s on 16 vCPUs (Intel Xeon)."]}